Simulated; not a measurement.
{"formula": "FrAu2As", "space_group": "Cmcm", "property": "orbital make-up of the electronic states", "method": {"name": "r²SCAN+rVV10, with Löwdin's projections of the states", "program": "our DFT code", "known_error": "In our tests on 61 crystals, our DFT code and VASP agreed within 0.05 eV on a centre and 1 point on a share nine times in ten, but another choice of orbitals often changes a share by 10 to 60% of itself, and typically moves a centre by 0.1 eV, or by 0.3 for an early metal's d and 0.7 for a metal's p."}, "notes": ["Our DFT code projects the states on free atoms' orbitals, made orthogonal by Löwdin's method, and our own script averages over energy, so counts and shares are approximate.", "A shell's centre is the mean energy of the middle 80% of its filled states, over all its element's atoms, and its marks are the means around their 10% and 90% points. Its count includes its share of the bonds, so a formally empty shell has one too.", "Energies are from the valence-band top, and states are counted down to −12 eV, or −17 for As 4s and As 4p. A shell may have gaps between its marks, so its centre is a mean and needn't be a level. Weight in a distant band can pull a mark far out, and the centre too.", "The shares of the highest filled and the lowest empty state are means over any states that are degenerate with them. Those within 0.3 eV can differ, since a flatter band nearby can outweigh that state.", "These states are calculated without spin–orbit coupling, which would split Au 5d.", "The remaining notes are on the crystal's structure and ground state.", "Nearly all the compounds of Fr from which the hull is built are copies of like elements' compounds, so a missing competing phase is likelier than usual."], "caution": "Some of these results are doubtful; see the notes after them.", "values": {"filled_shells": {"Au 5d": {"electrons_per_atom": 9.7, "centre_eV": -3.61, "lower_mark_eV": -5.1, "upper_mark_eV": -2.8}, "As 4s": {"electrons_per_atom": 1.7, "centre_eV": -11.06, "lower_mark_eV": -11.8, "upper_mark_eV": -5.7}, "As 4p": {"electrons_per_atom": 4.1, "centre_eV": -2.81, "lower_mark_eV": -5.9, "upper_mark_eV": -0.5}}, "shares_within_0.3_eV_of_the_valence_band_top_percent": {"As 4p": 72, "Au 5d": 21, "the rest": 6}, "shares_within_0.3_eV_of_the_conduction_band_bottom_percent": {"As 4s": 11, "As 4p": 9, "Au 5d": 8, "the rest": 73}, "shares_of_the_highest_filled_state_percent": {"As 4p": 75, "Au 5d": 21, "the rest": 4}, "shares_of_the_lowest_empty_state_percent": {"As 4s": 12, "As 4p": 9, "Au 5d": 8, "the rest": 71}}, "structure": {"cell": {"a": 4.738, "b": 14.802, "c": 7.498}, "sites": [["Fr", "4c", 0, 0.3618, 0.25], ["Au", "4a", 0, 0, 0], ["Au", "4c", 0, 0.6479, 0.25], ["As", "4c", 0, 0.1071, 0.25]], "relaxed_in": "r²SCAN+rVV10", "starting_structure": "a guess, made by putting other elements into another crystal's structure, with its cell estimated from like compounds, by learned potentials and a fit to DFT's volumes"}, "ground_state": {"method": "r²SCAN+rVV10", "program": "our DFT code", "energy_above_hull_meV_per_atom": 19, "magnetic_order": "none"}, "notes_on_the_results": {"notes": ["The rest of the states lies in shells that aren't named, such as most elements' outer s, or in no orbital, as between the atoms. At the conduction-band bottom it is so large that the named shells are a poor description. Most metals' empty p shells aren't projected on, so their neighbours' counts and shares take in part of that weight.", "The remaining notes are on the crystal's structure and ground state.", "At its size, the gap in r²SCAN+rVV10 is typically 20 to 40% too narrow, by our tests, and can be under half the real one."]}, "run_times": {"this_property": ["Our DFT code, r²SCAN+rVV10 single point with density of states (8 atoms, 144 k-points, 1,152-point k-mesh for the density of states): 39 s on 16 vCPUs (Intel Xeon)."]}}